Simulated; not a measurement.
{"series": "Reactions with H2O in the gas: protolysis, by its H–OH, at a precursor's C2H5", "what_changes": "the precursor, which may be a fragment of one or the product of its earlier exchanges, and may never have been made", "about": "These values are gathered from the members' own records, and the series may have further members that aren't given here. A pair of members is compared in the methods that have both. The methods disagree on it if two put it in opposite orders, each by more than any stated margin, and it's otherwise too close to tell if one is within that margin. Signs are counted likewise. A percentage is null where the mean size is within the margin. Agreement between methods doesn't show that they're right.", "quantities": [{"quantity": "the reaction's enthalpy at 298 K, in kJ/mol", "methods_and_checks": ["Single points in def2-TZVPD in PySCF, on ωB97X-D3(BJ) structures (or in a few cases ωB97X-V's) that the learned potential OrbMol-v2 proposed, with harmonic thermal terms. Each is one reaction of free molecules in the gas, which was listed by rule, and the pair may react faster in another way. Against measurements on small molecules, ωB97M-V missed three of our five marks. Its reaction enthalpies are off by 7 kJ/mol on average (8%) in 27 cases with no transition metal, which passed, and by 20 (24%) in 14 with one, which missed. Its 16 rates of abstraction are off threefold on average, which passed. Its 12 other rates are off twentyfold, and their changes between like cases by 106%, which missed. The worst are its only two of transition metals: Ti(NMe2)4 with NH3 is ten million times too slow, for no known reason, and Fe(CO)4 with H2, which changes spin, 20,000 times too fast. Its 20 activation energies are off by 7 kJ/mol (42%), which missed. In that order CCSD(T), which lacks that Ti case, is off by 6%, 16%, elevenfold, eightfold and 21%. Four more cases have no calculated rate. Nearly all the rates are of silanes and germanes, and none is of Mo, W, Ru, Rh or Ir, nor of an exchange between centres, a silylation, an addition to an oxo or a transfer of O."], "members": [{"member": "Al(C2H5)(OH)2 + H2O → Al(OH)3 + C2H6", "ωB97M-V": -138.8, "PW6B95-D3(BJ)": -141.2, "PBE0-D3(BJ)": -133.5, "r²SCAN-D4": -144.0}, {"member": "Al(C2H5)2(OH) + H2O → Al(C2H5)(OH)2 + C2H6", "note": "Its own record has doubts.", "ωB97M-V": -149.4, "PW6B95-D3(BJ)": -151.8, "PBE0-D3(BJ)": -143.7, "r²SCAN-D4": -154.0}, {"member": "Ga(C2H5)(OH)2 + H2O → Ga(OH)3 + C2H6", "ωB97M-V": -60.7, "PW6B95-D3(BJ)": -63.7, "PBE0-D3(BJ)": -57.8, "r²SCAN-D4": -65.3}, {"member": "Ga(C2H5)2(OH) + H2O → Ga(C2H5)(OH)2 + C2H6", "ωB97M-V": -81.6, "PW6B95-D3(BJ)": -85.1, "PBE0-D3(BJ)": -78.6, "r²SCAN-D4": -87.1}, {"member": "Zn(C2H5)(OH) + H2O → Zn(OH)2 + C2H6", "ωB97M-V": -50.7, "PW6B95-D3(BJ)": -52.2, "PBE0-D3(BJ)": -47.2, "r²SCAN-D4": -54.3}], "agreement": {"margin": 4.0, "all methods": {"on_each_member's_sign": {"agree": 5, "disagree": 0}, "on_each_pair's_order": {"agree": 10, "disagree": 0}}, "PW6B95-D3(BJ) against ωB97M-V": {"on_each_member's_sign": {"agree": 5, "disagree": 0}, "on_each_pair's_order": {"agree": 10, "disagree": 0}, "mean_difference": -2.56, "mean_absolute_difference_as_percent_of_the_mean_size": 2.7, "mean_absolute_difference_in_changes_between_members_as_percent_of_their_mean_size": 1.7}, "PBE0-D3(BJ) against ωB97M-V": {"on_each_member's_sign": {"agree": 5, "disagree": 0}, "on_each_pair's_order": {"agree": 10, "disagree": 0}, "mean_difference": 4.08, "mean_absolute_difference_as_percent_of_the_mean_size": 4.2, "mean_absolute_difference_in_changes_between_members_as_percent_of_their_mean_size": 2.9}, "r²SCAN-D4 against ωB97M-V": {"on_each_member's_sign": {"agree": 5, "disagree": 0}, "on_each_pair's_order": {"agree": 10, "disagree": 0}, "mean_difference": -4.7, "mean_absolute_difference_as_percent_of_the_mean_size": 4.9, "mean_absolute_difference_in_changes_between_members_as_percent_of_their_mean_size": 1.6}}}, {"quantity": "the enthalpy of the fastest path's highest saddle over the free reactants at 298 K, in kJ/mol", "methods_and_checks": ["Single points in def2-TZVPD in PySCF, on ωB97X-D3(BJ) structures (or in a few cases ωB97X-V's) that the learned potential OrbMol-v2 proposed, with harmonic thermal terms. Each is one reaction of free molecules in the gas, which was listed by rule, and the pair may react faster in another way. Against measurements on small molecules, ωB97M-V missed three of our five marks. Its reaction enthalpies are off by 7 kJ/mol on average (8%) in 27 cases with no transition metal, which passed, and by 20 (24%) in 14 with one, which missed. Its 16 rates of abstraction are off threefold on average, which passed. Its 12 other rates are off twentyfold, and their changes between like cases by 106%, which missed. The worst are its only two of transition metals: Ti(NMe2)4 with NH3 is ten million times too slow, for no known reason, and Fe(CO)4 with H2, which changes spin, 20,000 times too fast. Its 20 activation energies are off by 7 kJ/mol (42%), which missed. In that order CCSD(T), which lacks that Ti case, is off by 6%, 16%, elevenfold, eightfold and 21%. Four more cases have no calculated rate. Nearly all the rates are of silanes and germanes, and none is of Mo, W, Ru, Rh or Ir, nor of an exchange between centres, a silylation, an addition to an oxo or a transfer of O."], "members": [{"member": "Al(C2H5)(OH)2 + H2O → Al(OH)3 + C2H6", "ωB97M-V": -5.1, "PW6B95-D3(BJ)": -5.1, "PBE0-D3(BJ)": -14.1, "r²SCAN-D4": -25.0}, {"member": "Al(C2H5)2(OH) + H2O → Al(C2H5)(OH)2 + C2H6", "note": "Its own record has doubts.", "ωB97M-V": -12.1, "PW6B95-D3(BJ)": -11.6, "PBE0-D3(BJ)": -20.5, "r²SCAN-D4": -31.2}, {"member": "Ga(C2H5)(OH)2 + H2O → Ga(OH)3 + C2H6", "ωB97M-V": 69.5, "PW6B95-D3(BJ)": 71.3, "PBE0-D3(BJ)": 61.1, "r²SCAN-D4": 50.3}, {"member": "Ga(C2H5)2(OH) + H2O → Ga(C2H5)(OH)2 + C2H6", "ωB97M-V": 51.3, "PW6B95-D3(BJ)": 52.9, "PBE0-D3(BJ)": 43.3, "r²SCAN-D4": 32.5}, {"member": "Zn(C2H5)(OH) + H2O → Zn(OH)2 + C2H6", "ωB97M-V": 85.0, "PW6B95-D3(BJ)": 85.6, "PBE0-D3(BJ)": 77.1, "r²SCAN-D4": 69.4}], "agreement": {"margin": 4.0, "all methods": {"on_each_member's_sign": {"agree": 5, "disagree": 0}, "on_each_pair's_order": {"agree": 10, "disagree": 0}}, "PW6B95-D3(BJ) against ωB97M-V": {"on_each_member's_sign": {"agree": 5, "disagree": 0}, "on_each_pair's_order": {"agree": 10, "disagree": 0}, "mean_difference": 0.9, "mean_absolute_difference_as_percent_of_the_mean_size": 2.0, "mean_absolute_difference_in_changes_between_members_as_percent_of_their_mean_size": 1.7}, "PBE0-D3(BJ) against ωB97M-V": {"on_each_member's_sign": {"agree": 5, "disagree": 0}, "on_each_pair's_order": {"agree": 10, "disagree": 0}, "mean_difference": -8.34, "mean_absolute_difference_as_percent_of_the_mean_size": 18.7, "mean_absolute_difference_in_changes_between_members_as_percent_of_their_mean_size": 1.0}, "r²SCAN-D4 against ωB97M-V": {"on_each_member's_sign": {"agree": 5, "disagree": 0}, "on_each_pair's_order": {"agree": 10, "disagree": 0}, "mean_difference": -18.5, "mean_absolute_difference_as_percent_of_the_mean_size": 41.5, "mean_absolute_difference_in_changes_between_members_as_percent_of_their_mean_size": 3.3}}}]}